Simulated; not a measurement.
{"formula": "AgBi4F13", "space_group": "I-4", "property": "elastic stiffness", "method": {"name": "r²SCAN, from the stresses under strains of about 1% with the atoms relaxed, at 0 K", "program": "dft", "known_error": "In our tests of r²SCAN on semiconductors and insulators without moments, the bulk modulus was typically 6% from the measured one (167 crystals), and the shear modulus 4%, mostly too high (57)."}, "notes": ["The constants are the independent ones, in Voigt's notation, with x along a and y in the plane of a and b.", "The first three moduli are a polycrystal's, as Hill's means of Reuss's and Voigt's bounds, and they give the sound speeds and the Debye temperature. The hydrostatic bulk modulus is a single crystal's, in the limit of zero pressure. The minimum conductivity is Cahill's estimate of what vibrations alone would carry in the same solid fully disordered, at high temperature, and isn't the crystal's.", "An elastically stable crystal can still have unstable vibrations.", "The values leave out spin–orbit coupling.", "The remaining notes are on the crystal's structure and ground state.", "r²SCAN puts Cu's and Ag's filled d levels too high, so such a compound's gap is typically 1 to 2 eV too narrow, and can close.", "With spin–orbit coupling a gap in r²SCAN is usually too narrow, so it needn't be nearer the real one than the gap without."], "values": {"bulk_modulus_GPa": 52.7, "shear_modulus_GPa": 27.7, "young_modulus_GPa": 70.6, "poisson_ratio": 0.28, "elastically_stable": true, "elastic_constants_GPa": {"C11": 84.1, "C12": 33.6, "C13": 35.2, "C33": 99.5, "C44": 25.4, "C66": 34.1, "C16": 2.9}, "density_g_per_cm3": 7.91, "hydrostatic_bulk_modulus_GPa": 52.5, "bulk_modulus_bounds_GPa": [52.5, 52.9], "shear_modulus_bounds_GPa": [27.4, 27.9], "universal_anisotropy_index": 0.09, "bulk_over_shear_modulus": 1.9, "young_moduli_along_x_y_z_GPa": [65.0, 65.0, 78.4], "linear_compressibilities_along_x_y_z_per_TPa": [6.96, 6.96, 5.12], "longitudinal_sound_speed_km_per_s": 3.36, "transverse_sound_speed_km_per_s": 1.87, "mean_sound_speed_km_per_s": 2.08, "debye_temperature_K": 258, "minimum_lattice_thermal_conductivity_W_per_m_K": 0.68}, "structure": {"cell": {"a": 9.093, "c": 6.043}, "sites": [["Ag", "2a", 0, 0, 0], ["Bi", "8g", 0.0618, 0.2976, 0.5095], ["F", "2c", 0, 0.5, 0.25], ["F", "8g", 0.0665, 0.3588, 0.8935], ["F", "8g", 0.0834, 0.8588, 0.6871], ["F", "8g", 0.1204, 0.7704, 0.2765]], "relaxed_in": "r²SCAN", "starting_structure": "a guess, made by putting other elements into another crystal's structure, and relaxing or resizing it with learned potentials"}, "ground_state": {"method": "r²SCAN", "program": "dft", "energy_above_hull_meV_per_atom": 0, "magnetic_order": "none"}, "run_times": {"this_property": ["r²SCAN relaxation in a fixed cell for the elastic constants, 5 runs (18 atoms, 96 k-points): from 9 s (1 step) to 66 s (5 steps) on 16 vCPUs (AMD EPYC), summing to 3.2 min."]}}